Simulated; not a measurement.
{"title": "Ordered monolayers of R–COOH (R = 11-aminoundecyl) on bare wurtzite ZnO(10-10)", "method": "Plane-wave PAW DFT in VASP 6.6.1, at 0 K with no vibrations. rev-vdW-DF2 relaxed the structures, and r²SCAN+rVV10, optB88-vdW and BEEF-vdW are single points on those. The three vdW-DFs use VASP's recommended PAW datasets at 500 eV, and r²SCAN+rVV10 harder ones at 600 eV. The single points have real-space projectors, a dipole correction and on a metal a finer mesh of k-points than the relaxations. Smearing is Gaussian, of 0.15 eV on a metal and otherwise 0.03, and energies are extrapolated to none. At each density, rigid molecules with extended chains were packed from random starts, the learned potential PET-MAD-S with D3 relaxed and varied the best of those, and DFT relaxed the lowest few. The free molecule is the lowest of up to four conformers, with its chain extended. A second search on the potential began from the lowest arrangements of the heads and their protons that it had found with ethyl tails.", "known_errors": "This kind of calculation missed our marks against measured monolayers, each of which was compared at its measured density, or else at the one with the lowest energy per molecule. For 33 layers the change of work function was off by 0.5 to 0.6 eV (69 to 87%, by the functional), mostly too negative, which is about as poor as guessing one value. Only 8 of those were measured from a clean face, and there rev-vdW-DF2 was off by 0.4 eV (56%). The tilts of 22 were off by 23° (109%), mostly too large. The thicknesses of 13 were off by 18%, and the densities of 18 by 19%, both mostly too small. The energies are unchecked. A second, harder search of 55 random layers found a packing over 0.1 eV lower for 3 of them, by up to 0.3 eV (16%). It moved their changes of work function, which depend strongly on the packing, by about 0.14 eV (12%) on average, and by up to 1.6 eV. Finer k-points moved 16 layers' energies by at most 0.02 eV (0.3% on average). The layer is a perfect crystal with at most three molecules in its cell, on a flat face. So small a cell can space the heads unevenly, which overstates a layer's crowding. A real layer has disordered chains, domains and pinholes, and may rebuild the face, as thiolates do on Cu, Ag and Au by binding adatoms. The search started from the stated form of the head, with acidic protons free to move, so another form may be lower. No barrier to forming the layer, or to its falling apart, was calculated. The energies leave out the entropy that a gas loses on binding, and any solvent, so they don't by themselves say which density forms. ", "face": {"name": "bare wurtzite ZnO(10-10)", "made": "The slab was cut from the bulk crystal, with 4 bilayers, of which the lowest 2 are held. Its back is bare and relaxed. It keeps the lattice constants of r²SCAN+rVV10, and was relaxed again in each layer's own cell."}, "molecule": {"formula": "C₁₂H₂₅NO₂", "smiles": "OC(=O)CCCCCCCCCCCN", "R": "11-aminoundecyl"}, "equation": "R–COOH → RCOO* + H*", "notation": "* marks what is on the face, and a negative energy is downhill from the clean face and the gas. The H* is on one of the face's anions. A tilt is from the face's normal, and the thickness runs from the clean face's highest atom to each molecule's highest, both other than H, and is averaged over the cell's molecules. The change of work function is that of the vacuum level over the face, against that under the slab. It leaves out band bending.", "layers": [{"molecules_per_nm²": 4.47, "area_per_molecule_Å²": 22.3, "molecules_in_the_cell": 3, "k_points": "2×3", "energy_of_the_equation_per_molecule_eV": {"rev-vdW-DF2": -2.9, "r²SCAN+rVV10": -3.07, "optB88-vdW": -3.42, "BEEF-vdW": -2.6}, "energy_per_area_in_rev-vdW-DF2_eV_per_nm²": -13.0, "change_of_work_function_eV": {"rev-vdW-DF2": -1.08, "r²SCAN+rVV10": -1.01, "optB88-vdW": -1.07, "BEEF-vdW": -0.91}, "tilt_of_each_tail_degrees": [37, 37, 37], "thickness_Å": 14.6, "gauche_bonds_within_the_cell's_tails": 0, "each_molecule's_bonds_to_the_face_Å": ["O–Zn 1.94", "O–Zn 1.94", "O–Zn 1.99, O–Zn 2.00"], "packings_relaxed_with_the_potential": 477, "DFT's_other_packings_above_it_eV_per_molecule": [0.01, 0.04]}, {"molecules_per_nm²": 3.98, "area_per_molecule_Å²": 25.1, "molecules_in_the_cell": 2, "k_points": "2×3", "energy_of_the_equation_per_molecule_eV": {"rev-vdW-DF2": -2.93, "r²SCAN+rVV10": -3.21, "optB88-vdW": -3.48, "BEEF-vdW": -2.42}, "energy_per_area_in_rev-vdW-DF2_eV_per_nm²": -11.7, "change_of_work_function_eV": {"rev-vdW-DF2": -1.85, "r²SCAN+rVV10": -1.82, "optB88-vdW": -1.84, "BEEF-vdW": -1.7}, "tilt_of_each_tail_degrees": [49, 47], "thickness_Å": 12.2, "gauche_bonds_within_the_cell's_tails": 0, "each_molecule's_bonds_to_the_face_Å": ["O–Zn 1.99, O–Zn 2.22", "O–Zn 1.98, O–Zn 2.14"], "packings_relaxed_with_the_potential": 480, "DFT's_other_packings_above_it_eV_per_molecule": [0.01, 0.02]}, {"molecules_per_nm²": 2.98, "area_per_molecule_Å²": 33.5, "molecules_in_the_cell": 1, "k_points": "3×3", "energy_of_the_equation_per_molecule_eV": {"rev-vdW-DF2": -3.2, "r²SCAN+rVV10": -3.44, "optB88-vdW": -3.73, "BEEF-vdW": -2.9}, "energy_per_area_in_rev-vdW-DF2_eV_per_nm²": -9.6, "change_of_work_function_eV": {"rev-vdW-DF2": -0.48, "r²SCAN+rVV10": -0.42, "optB88-vdW": -0.47, "BEEF-vdW": -0.39}, "tilt_of_each_tail_degrees": [57], "thickness_Å": 10.3, "gauche_bonds_within_the_cell's_tails": 0, "each_molecule's_bonds_to_the_face_Å": ["O–Zn 1.99, O–Zn 2.05"], "packings_relaxed_with_the_potential": 239, "DFT's_other_packings_above_it_eV_per_molecule": [0.0, 0.03]}], "between_the_densities": {"molecules_per_nm²_with_the_lowest_energy_per_molecule": {"rev-vdW-DF2": 2.98, "r²SCAN+rVV10": 2.98, "optB88-vdW": 2.98, "BEEF-vdW": 2.98}, "one_density_is_within_0.05_eV_of_the_lowest_in_every_method": true, "energy_of_each_added_molecule_eV": {"from 2.98 to 3.98 per nm²": {"rev-vdW-DF2": -2.1, "r²SCAN+rVV10": -2.5, "optB88-vdW": -2.8, "BEEF-vdW": -1.0}, "from 3.98 to 4.47 per nm²": {"rev-vdW-DF2": -2.7, "r²SCAN+rVV10": -2.0, "optB88-vdW": -2.9, "BEEF-vdW": -4.1}}, "note": "An added molecule's energy is a small difference between two layers, which magnifies their errors several times."}, "structure_of_one_layer": {"molecules_per_nm²": 4.47, "cell_Å": [[-9.677, 5.196, 0.0], [-3.226, -5.196, 0.0], [0.0, 0.0, 48.0]], "atoms_Å": ["Zn -11.30 0.16 1.34 held", "O -8.07 1.97 1.00 held", "Zn -9.68 2.58 1.82 held", "O -9.68 4.54 1.96 held", "Zn -9.68 5.18 3.88 held", "O -9.67 1.94 3.77 held", "Zn -8.06 2.56 4.68 held", "O -11.29 -0.67 4.76 held", "Zn -11.29 -0.03 6.65", "O -8.04 1.96 6.59", "Zn -9.68 2.57 7.54", "O -9.69 4.56 7.61", "Zn -9.61 5.13 9.53", "O -9.68 1.93 9.38", "Zn -8.10 2.61 10.41", "O -11.27 -0.69 10.45", "Zn -8.07 0.16 1.34 held", "O -4.84 1.97 1.00 held", "Zn -6.45 2.58 1.82 held", "O -9.68 -0.66 1.96 held", "Zn -9.68 -0.02 3.88 held", "O -6.45 1.94 3.77 held", "Zn -4.84 2.56 4.68 held", "O -8.06 -0.67 4.76 held", "Zn -8.07 -0.02 6.64", "O -4.83 1.94 6.61", "Zn -6.44 2.56 7.59", "O -9.66 -0.66 7.59", "Zn -9.77 -0.04 9.47", "O -6.42 1.95 9.51", "Zn -8.06 -2.71 10.55", "O -8.05 -0.68 10.40", "Zn -4.84 0.16 1.34 held", "O -4.84 -3.22 1.00 held", "Zn -6.45 -2.62 1.82 held", "O -6.46 -0.66 1.96 held", "Zn -6.45 -0.02 3.88 held", "O -6.45 -3.26 3.77 held", "Zn -4.84 -2.64 4.68 held", "O -4.84 -0.67 4.76 held", "Zn -4.83 -0.05 6.64", "O -4.83 -3.24 6.61", "Zn -6.44 -2.67 7.61", "O -6.45 -0.68 7.59", "Zn -6.44 -0.01 9.42", "O -6.42 -3.26 9.54", "Zn -4.81 -2.72 10.54", "O -4.85 -0.70 10.40", "Zn -1.62 0.16 1.34 held", "O -11.29 1.97 1.00 held", "Zn -3.23 -2.62 1.82 held", "O -3.23 -0.66 1.96 held", "Zn -3.23 -0.02 3.88 held", "O -3.22 -3.26 3.77 held", "Zn -11.29 2.56 4.68 held", "O -1.61 -0.67 4.76 held", "Zn -1.62 -0.03 6.65", "O -11.30 1.95 6.58", "Zn -3.21 -2.67 7.61", "O -3.23 -0.67 7.62", "Zn -3.21 -0.05 9.48", "O -3.18 -3.26 9.51", "Zn -1.55 -2.76 10.52", "O -1.62 -0.74 10.43", "O -4.94 -5.02 12.79", "C -4.35 -3.96 13.12", "O -4.20 -2.92 12.37", "C -3.76 -3.90 14.52", "C -3.23 -2.57 15.02", "C -2.76 -2.69 16.47", "C -2.15 -1.42 17.06", "C -1.76 -1.56 18.53", "C -1.13 -0.30 19.11", "C -0.75 -0.43 20.59", "C -0.12 0.84 21.16", "C 0.25 0.74 22.64", "C 0.86 2.03 23.18", "C 1.24 1.96 24.65", "N 1.78 3.26 25.10", "H -2.96 -4.67 14.53", "H -4.54 -4.30 15.20", "H -2.40 -2.23 14.37", "H -4.01 -1.80 14.93", "H -3.62 -3.00 17.10", "H -2.02 -3.51 16.55", "H -1.26 -1.13 16.46", "H -2.87 -0.58 16.95", "H -2.65 -1.84 19.12", "H -1.05 -2.41 18.64", "H -1.83 0.55 18.99", "H -0.23 -0.03 18.53", "H -1.65 -0.69 21.18", "H -0.05 -1.28 20.72", "H 0.78 1.10 20.57", "H -0.82 1.68 21.02", "H -0.65 0.48 23.23", "H 0.96 -0.10 22.79", "H 0.16 2.87 23.03", "H 1.77 2.28 22.59", "H 0.34 1.75 25.25", "H 1.93 1.11 24.81", "H 2.00 3.23 26.10", "H 2.66 3.47 24.62", "O -4.60 2.34 12.46", "C -4.86 1.29 13.16", "O -5.32 0.21 12.71", "C -4.58 1.36 14.65", "C -4.03 2.69 15.18", "C -3.67 2.58 16.67", "C -3.07 3.86 17.25", "C -2.69 3.73 18.73", "C -2.05 4.98 19.31", "C -1.68 4.86 20.79", "C -1.04 6.13 21.36", "C -0.68 6.03 22.84", "C -0.05 7.32 23.37", "C 0.32 7.26 24.85", "N 0.90 8.54 25.29", "H -3.86 0.54 14.85", "H -5.51 1.07 15.18", "H -3.15 2.99 14.59", "H -4.78 3.49 15.03", "H -4.58 2.30 17.25", "H -2.96 1.75 16.81", "H -2.17 4.13 16.67", "H -3.78 4.70 17.13", "H -3.60 3.47 19.32", "H -2.00 2.87 18.86", "H -2.74 5.84 19.18", "H -1.14 5.23 18.73", "H -2.59 4.62 21.38", "H -1.00 4.00 20.93", "H -0.13 6.37 20.77", "H -1.73 6.98 21.21", "H -1.58 5.79 23.43", "H 0.02 5.19 23.00", "H -0.74 8.17 23.21", "H 0.86 7.55 22.79", "H -0.60 7.08 25.44", "H 0.98 6.38 25.03", "H 1.09 8.52 26.29", "H 1.79 8.71 24.82", "O -10.65 1.96 12.36", "C -9.50 1.60 12.77", "O -8.44 1.53 12.05", "C -9.31 1.31 14.24", "C -8.64 2.54 14.88", "C -8.31 2.36 16.35", "C -7.66 3.61 16.94", "C -7.29 3.48 18.42", "C -6.65 4.75 18.98", "C -6.28 4.64 20.46", "C -5.64 5.91 21.01", "C -5.28 5.82 22.50", "C -4.66 7.11 23.03", "C -4.30 7.04 24.51", "N -3.75 8.33 24.96", "H -8.64 0.43 14.34", "H -10.27 1.09 14.72", "H -7.71 2.77 14.32", "H -9.31 3.41 14.75", "H -9.22 2.11 16.92", "H -7.62 1.50 16.47", "H -6.76 3.87 16.36", "H -8.36 4.47 16.82", "H -8.19 3.23 19.01", "H -6.59 2.63 18.55", "H -7.34 5.60 18.84", "H -5.74 4.99 18.40", "H -7.19 4.40 21.05", "H -5.59 3.79 20.61", "H -4.73 6.14 20.43", "H -6.33 6.77 20.85", "H -6.19 5.58 23.08", "H -4.59 4.98 22.66", "H -5.34 7.96 22.87", "H -3.74 7.34 22.45", "H -5.22 6.85 25.10", "H -3.62 6.18 24.69", "H -3.52 8.30 25.96", "H -2.87 8.54 24.47", "H -1.66 -0.35 11.40", "H -8.05 -0.23 11.28", "H -4.98 -0.31 11.36"]}, "run_times": ["rev-vdW-DF2 relaxation of a molecule in VASP, with the learned potential PET-MAD-S choosing the steps, 4 runs (40 atoms): 413 to 710 s each on 32 vCPUs (AMD EPYC).", "single points of a molecule in VASP, in rev-vdW-DF2, optB88-vdW, BEEF-vdW (40 atoms): 403 s on 32 vCPUs (AMD EPYC).", "single points of a molecule in VASP, in r²SCAN+rVV10 (40 atoms): 437 s on 32 vCPUs (AMD EPYC).", "search over packings with the learned potential PET-MAD-S and D3, 12 runs (70 to 184 atoms): 571 to 3,365 s each on 32 vCPUs (AMD EPYC, Intel Xeon).", "rev-vdW-DF2 relaxation in VASP, with the learned potential PET-MAD-S choosing the steps, 12 runs (64 to 184 atoms): 511 to 5,040 s each on 32 vCPUs (AMD EPYC, Intel Xeon).", "single points in VASP, in rev-vdW-DF2, optB88-vdW, BEEF-vdW, 4 runs (64 to 184 atoms): 838 to 1,596 s each on 32 vCPUs (AMD EPYC).", "single points in VASP, in r²SCAN+rVV10, 6 runs (32 to 184 atoms): 829 to 2,786 s each on 32 vCPUs (AMD EPYC, Intel Xeon).", "single points in VASP, in rev-vdW-DF2, with spin, 3 runs (72 to 184 atoms): 428 to 1,604 s each on 32 vCPUs (AMD EPYC, Intel Xeon).", "rev-vdW-DF2 relaxation in VASP, with the learned potential PET-MAD-S choosing the steps, 6 runs (32 to 48 atoms): 388 to 845 s each on 16 vCPUs (AMD EPYC, Intel Xeon).", "single points in VASP, in rev-vdW-DF2, optB88-vdW, BEEF-vdW, 2 runs (32 to 48 atoms): 1,390 to 1,500 s each on 16 vCPUs (AMD EPYC).", "search over packings with the learned potential PET-MAD-S and D3, 6 runs (43 to 72 atoms): 172 to 344 s each on 16 vCPUs (AMD EPYC, Intel Xeon)."]}